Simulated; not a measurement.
{"material": "Fm-3m PrN(100) on Ia-3 Ho₂O₃(100)", "family": "junctions of semiconductors and insulators", "design": {"substrate": "Ho2O3", "film": "PrN", "fit": 1}, "method": "One abrupt interface between two stoichiometric slabs in vacuum, at 0 K, with the film strained to the substrate. Indices are on the axes of each space group's standard setting. Each crystal was relaxed beforehand in r²SCAN+rVV10 in VASP. The learned potential PET-MAD ranked its faces and endings, and with D3 chose the arrangement, and but for magnetic metals and some other magnets set the film's thinning and inner displacements and each slab's far face, which DFT holds as they are. r²SCAN+rVV10 in our DFT code (PAW, 480 eV, dipole correction) relaxed up to 6 Å on each side of the interface, and the same atoms of each slab alone, for up to three pairs of endings. The values are those of the pair with the highest work of separation less the cost of its two cuts, which is the potential's less what the bare slabs gain in DFT. Band edges are those of the unstrained bulk crystals in HSE06, plus any spin–orbit shift from r²SCAN in VASP, lined up by the atoms' potentials in each slab's middle, and followed to the interface along any field there.", "check_against_measurements": {"summary": "The valence offsets were compared with published measurements on 103 pairs, whatever face was measured, and the conduction offsets on 40, many of them derived from measured gaps. They were 0.91 and 0.93 eV off (root mean square). Half of the valence offsets were within 0.38 eV, but 19 missed by over 1 eV, and the worst by 3.9 eV. Sorted afterwards, those with a face that is said to be made neutral by a partly filled plane, or with a warning of a field, did no better than predicting no change, and those with a gap of over 6 eV were about 1.2 eV off. The work and the dipole are unchecked. About a fifth of the library was added after this comparison: most of its magnets, ordered alloys and semimetals, every crystal of over 24 atoms, and those with Pr, Nd or a noble gas.", "properties": {"valence offset": {"bar": "missed, with a mean error in a change of 0.92 eV, against a bar of 0.35 and 1.76 for predicting no change", "least_change_taken_as_resolved": "0.95 eV"}, "conduction offset": {"bar": "missed, with a mean error in a change of 0.70 eV, against a bar of 0.35 and 1.42 for predicting no change", "least_change_taken_as_resolved": "0.95 eV"}}}, "known_limit": "Where our DFT code holds a lanthanide's 4f shell in the core, it uses pslibrary's PAW files with an added f projector. That projector was set by agreement with VASP, so a repeat in VASP isn't wholly independent.", "warnings": ["The 4f electrons of Pr and Ho are held in the core, as for a trivalent atom, by pslibrary's PAW files with an added f projector that was set by agreement with VASP.", "Only those faces of Ho₂O₃ that have small cells were tried, so it may have one of lower energy.", "In real PrN, 4f levels can lie inside this gap, which may then be narrower, and neither code has them.", "Nothing tests how far the two crystals would react in time, or whether this interface could be grown. Other faces, endings or oxygen contents can give very different values."], "caution": "Some of these results are doubtful; see the notes after them.", "substrate": {"formula": "Ho2O3", "space_group": "Ia-3", "lattice_lengths_A": [10.5, 10.5, 10.5], "face": "(100)", "cells_in_the_ending": 1, "outer_planes_before_relaxing": "O, Ho₂ at 1.3 Å, Ho₂ at 1.6 Å, O₇ at 2.5 Å (the cut goes through a plane of O₈, and leaves it partly filled, with O)", "on_the_relaxed_bare_face": "each element's outermost atom lies at a depth of 0.0 Å for O and 1.2 Å for Ho", "hse06_gap_eV": 5.54, "r2scan_rvv10_gap_without_spin_orbit_coupling_eV": 4.48, "spin_orbit_coupling_included": true, "bare_ionisation_energy_eV": 5.51, "bare_electron_affinity_eV": -0.03}, "film": {"formula": "PrN", "space_group": "Fm-3m", "lattice_lengths_A": [5.202, 5.202, 5.202], "face": "(100)", "cells_in_the_ending": 1, "outer_planes_before_relaxing": "PrN, PrN at 2.6 Å", "on_the_relaxed_bare_face": "each element's outermost atom lies at a depth of 0.0 Å for Pr and 0.1 Å for N", "note": "The lattice lengths are the unstrained crystal's, and the bare levels the strained film's.", "hse06_gap_eV": 0.42, "r2scan_rvv10_gap_without_spin_orbit_coupling_eV": 0.06, "spin_orbit_coupling_included": true, "bare_ionisation_energy_eV": 3.74, "bare_electron_affinity_eV": 3.32}, "fit": "8 cells of PrN(100) on 1 of Ho₂O₃(100), with [010] along [001], in 110.2 Å² and 304 atoms; the film is strained by +0.9% and +0.9% in the plane and −0.3% along its normal", "values": {"valence_offset_eV": 2.1, "conduction_offset_eV": -3.02, "work_of_separation_J_per_m2": 1.1, "shortest_distance_across_A": 2.28, "interface_dipole_eV": 0.33, "alignment": "straddling (type I), with the lower conduction edge in PrN and the higher valence edge in PrN"}, "standard_errors": {"work_of_separation_J_per_m2": 0.08, "valence_offset_eV": 0.43, "conduction_offset_eV": 0.43, "interface_dipole_eV": 0.58, "shortest_distance_across_A": 0.05}, "definitions": {"valence_offset_eV": "The film's valence edge less the substrate's.", "conduction_offset_eV": "The film's conduction edge less the substrate's.", "work_of_separation_J_per_m2": "The energy to part the interface into two relaxed slabs, with the film still strained.", "shortest_distance_across_A": "The shortest distance between an atom of the substrate and one of the film.", "interface_dipole_eV": "How far joining raises the film's levels against the substrate's, from where a common vacuum level puts them.", "standard_errors": "Rough allowances for tied endings, a field in a slab, charge in r²SCAN's bands or a semimetal's gap on the k-mesh. They aren't statistical, and leave out the method's own error."}, "search": ["the learned potential PET-MAD, with D3's dispersion, relaxed 32 placings of 2 pairs of endings, and has a work of separation of 1.20 J/m² for this one", "Ho₂O₃ ends, before relaxing and in one cell of its face, in O, Ho₂ at 1.3 Å, Ho₂ at 1.6 Å, O₇ at 2.5 Å (the cut goes through a plane of O₈, and leaves it partly filled, with O)", "PrN ends, before relaxing and in one cell of its face, in PrN, PrN at 2.6 Å", "the potential has no spin, and was given Y in place of Ho and La in place of Pr"], "other_endings": ["in the same DFT with Ho₂O₃ ending in O₂, Ho₂ at 1.3 Å, Ho₂ at 1.6 Å, O₆ at 2.4 Å (the cut goes through a plane of O₈, and leaves it partly filled, with O₂), which ranks 0.01 J/m² behind: valence offset +2.97 eV, conduction offset −2.15 eV, dipole −0.84 eV and work of separation 0.93 J/m², with a bare ionisation energy of 7.54 eV for Ho₂O₃ and Pr–O nearest across (its joined cell's furthest atom, of N, moved 0.42 Å)", "another pair of endings ties with the first, in this ranking or in the potential's alone, so its values could have come first"], "bonding": "shortest distance across 2.28 Å (N–Ho, the film's atom first); contacts within 1.17 times their covalent radii and 0.7 Å of both atoms' shortest: N–Ho 3.6 per nm² at 2.28–2.44 Å, Pr–O 1.8 per nm² at 2.31–2.34 Å", "structure": {"cell_A": [[10.5, 0.0, 0.0], [0.0, 10.5, 0.0], [0.0, 0.0, 60.48]], "symbols": "O Ho Ho Ho Ho O O O O O O O O O O O Ho Ho Ho Ho Ho Ho Ho Ho O O O O O O O O O O O O Ho Ho Ho Ho Ho Ho Ho Ho O O O O O O O O O O O O Ho Ho Ho Ho Ho Ho Ho Ho O O O O O O O O O O O O Ho Ho Ho Ho Ho Ho Ho Ho O O O O O O O O O O O O Ho Ho Ho Ho Ho Ho Ho Ho O O O O O O O O O O O O Ho Ho Ho Ho Ho Ho Ho Ho O O O O O O O O O O O O Ho Ho Ho Ho Ho Ho Ho Ho O O O O O O O O O O O Ho Ho Ho Ho O Pr N Pr N Pr N Pr N Pr N Pr N Pr N Pr N Pr N Pr N Pr N Pr N Pr N Pr N Pr N Pr N Pr N Pr N Pr N Pr N Pr N Pr N Pr N Pr N Pr N Pr N Pr N Pr N Pr N Pr N Pr N Pr N Pr N Pr N Pr N Pr N Pr N Pr N Pr N Pr N Pr N Pr N Pr N Pr N Pr N Pr N Pr N Pr N Pr N Pr N Pr N Pr N Pr N Pr N Pr N Pr N Pr N Pr N Pr N Pr N Pr N Pr N Pr N Pr N Pr N Pr N Pr N Pr N Pr N Pr N Pr N Pr N", "substrate_atoms": 160, "positions_from_the_learned_potential_A": [[3.68, 9.16, 7.82], [4.65, 7.75, 9.01], [0.56, 2.86, 9.05], [2.78, 10.31, 9.34], [7.86, 5.27, 9.56], [1.29, 8.96, 10.23], [9.24, 3.52, 9.8], [6.53, 6.98, 9.85], [3.99, 1.46, 10.16], [1.56, 4.1, 10.24], [3.67, 6.38, 10.26], [7.64, 0.22, 10.87], [6.63, 4.07, 10.72], [1.08, 1.26, 10.23], [9.12, 6.42, 10.75], [4.17, 9.14, 10.61], [7.7, 8.0, 11.56], [7.99, 2.4, 11.51], [2.75, 2.59, 11.56], [2.56, 7.81, 11.59], [5.39, 0.32, 11.51], [0.01, 4.96, 11.67], [0.02, 10.15, 11.55], [5.2, 5.53, 11.62], [9.55, 1.26, 12.72], [4.12, 3.95, 12.65], [6.27, 9.22, 12.78], [1.1, 6.51, 12.71], [3.7, 1.12, 12.98], [1.53, 9.4, 12.99], [6.83, 6.46, 12.92], [8.92, 4.05, 12.94], [3.95, 6.79, 13.12], [6.56, 1.65, 13.06], [9.21, 8.88, 12.92], [1.3, 3.64, 13.07], [2.62, 5.22, 13.94], [7.87, 0.0, 13.85], [10.2, 2.64, 14.26], [0.3, 7.9, 14.25], [5.54, 7.85, 14.28], [4.94, 2.59, 14.24], [7.87, 5.25, 14.62], [2.62, 0.0, 14.62], [6.51, 3.66, 15.42], [3.98, 8.91, 15.42], [1.26, 1.59, 15.42], [9.23, 6.84, 15.42], [6.84, 9.36, 15.54], [8.91, 1.14, 15.54], [3.66, 4.11, 15.54], [1.59, 6.39, 15.54], [1.14, 9.23, 15.87], [6.39, 6.51, 15.87], [4.11, 1.26, 15.87], [9.36, 3.98, 15.87], [2.62, 2.62, 16.9], [2.62, 7.87, 16.9], [7.87, 7.87, 16.9], [7.87, 2.62, 16.9], [0.0, 5.59, 16.9], [5.25, 10.16, 16.9], [5.25, 4.91, 16.9], [0.0, 0.34, 16.9], [4.11, 6.51, 17.93], [9.36, 9.23, 17.93], [1.14, 3.98, 17.93], [6.39, 1.26, 17.93], [8.91, 6.39, 18.26], [6.84, 4.11, 18.26], [1.59, 1.14, 18.26], [3.66, 9.36, 18.26], [9.23, 1.59, 18.38], [1.26, 6.84, 18.38], [3.98, 3.66, 18.38], [6.51, 8.91, 18.38], [7.87, 0.0, 19.18], [2.62, 5.25, 19.18], [4.91, 7.87, 19.53], [5.59, 2.62, 19.53], [0.34, 2.62, 19.53], [10.16, 7.87, 19.53], [2.62, 0.0, 19.87], [7.87, 5.25, 19.87], [1.26, 8.91, 20.67], [9.23, 3.66, 20.67], [6.51, 6.84, 20.67], [3.98, 1.59, 20.67], [1.59, 4.11, 20.79], [3.66, 6.39, 20.79], [8.91, 9.36, 20.79], [6.84, 1.14, 20.79], [6.39, 3.98, 21.12], [1.14, 1.26, 21.12], [9.36, 6.51, 21.12], [4.11, 9.23, 21.12], [7.87, 7.87, 22.15], [7.87, 2.62, 22.15], [2.62, 2.62, 22.15], [2.62, 7.87, 22.15], [5.25, 0.34, 22.15], [0.0, 4.91, 22.15], [0.0, 10.16, 22.15], [5.25, 5.59, 22.15], [9.36, 1.26, 23.18], [4.11, 3.98, 23.18], [6.39, 9.23, 23.18], [1.14, 6.51, 23.18], [3.66, 1.14, 23.51], [1.59, 9.36, 23.51], [6.84, 6.39, 23.51], [8.91, 4.11, 23.51], [3.98, 6.84, 23.63], [6.51, 1.59, 23.63], [9.23, 8.91, 23.63], [1.26, 3.66, 23.63], [2.63, 5.21, 24.45], [7.9, 0.03, 24.48], [10.16, 2.62, 24.79], [0.29, 7.88, 24.8], [5.61, 7.86, 24.76], [4.92, 2.63, 24.83], [7.88, 5.25, 25.12], [2.6, 0.03, 25.14], [6.56, 3.67, 25.98], [4.01, 8.92, 26.0], [1.25, 1.61, 25.96], [9.19, 6.86, 26.02], [6.88, 9.31, 26.06], [8.93, 1.19, 26.1], [3.67, 4.11, 26.1], [1.56, 6.36, 26.07], [1.15, 9.23, 26.41], [6.37, 6.5, 26.38], [4.1, 1.25, 26.41], [9.4, 4.03, 26.38], [2.52, 2.55, 27.55], [2.65, 7.76, 27.26], [7.77, 7.79, 27.55], [8.01, 2.71, 27.53], [10.45, 5.57, 27.49], [5.36, 10.13, 27.33], [5.27, 4.92, 27.44], [0.08, 0.43, 27.58], [4.05, 6.48, 28.39], [9.32, 9.29, 28.41], [1.19, 4.12, 28.5], [6.46, 1.25, 28.23], [9.03, 6.53, 29.03], [6.73, 4.03, 28.95], [1.81, 0.91, 28.83], [9.19, 1.62, 29.06], [1.39, 7.01, 28.9], [3.86, 3.57, 29.02], [6.41, 8.95, 28.91], [7.85, 10.49, 29.59], [2.65, 5.3, 29.54], [5.54, 2.51, 29.75], [10.31, 7.99, 29.81], [6.68, 1.16, 31.0], [0.14, 10.36, 52.66], [0.14, 7.73, 52.56], [0.14, 7.74, 50.11], [0.13, 10.36, 50.2], [0.13, 5.11, 47.5], [0.13, 7.74, 47.5], [0.13, 7.74, 44.91], [2.76, 7.74, 44.91], [0.13, 10.36, 42.31], [0.13, 7.74, 42.31], [0.13, 7.74, 39.72], [8.01, 7.74, 39.72], [0.13, 10.36, 37.13], [0.13, 7.74, 37.13], [0.1, 7.76, 34.48], [0.16, 10.39, 34.46], [0.28, 0.06, 31.88], [0.29, 7.59, 31.99], [5.39, 10.36, 52.66], [5.39, 7.73, 52.56], [5.39, 7.74, 50.11], [5.38, 10.36, 50.2], [5.38, 5.11, 47.5], [5.38, 7.74, 47.5], [5.38, 7.74, 44.91], [8.01, 7.74, 44.91], [5.38, 10.36, 42.31], [5.38, 7.74, 42.31], [5.38, 7.74, 39.72], [2.76, 7.74, 39.72], [5.38, 10.36, 37.13], [5.38, 7.74, 37.13], [5.38, 7.71, 34.6], [5.43, 10.38, 34.45], [5.25, 10.18, 32.0], [5.36, 7.71, 32.19], [8.01, 7.74, 52.66], [8.01, 5.11, 52.56], [8.01, 5.11, 50.11], [8.01, 7.74, 50.2], [8.01, 2.49, 47.5], [8.01, 5.11, 47.5], [8.01, 5.11, 44.91], [0.13, 5.11, 44.91], [8.01, 7.74, 42.31], [8.01, 5.11, 42.31], [8.01, 5.11, 39.72], [5.38, 5.11, 39.72], [8.01, 7.74, 37.13], [8.01, 5.11, 37.13], [8.0, 5.08, 34.57], [7.99, 7.73, 34.48], [7.83, 7.59, 31.93], [8.03, 5.05, 32.18], [0.14, 5.11, 52.66], [0.14, 2.48, 52.56], [0.14, 2.49, 50.11], [0.13, 5.11, 50.2], [0.13, 10.36, 47.5], [0.13, 2.49, 47.5], [0.13, 2.49, 44.91], [2.76, 2.49, 44.91], [0.13, 5.11, 42.31], [0.13, 2.49, 42.31], [0.13, 2.49, 39.72], [8.01, 2.49, 39.72], [0.13, 5.11, 37.13], [0.13, 2.49, 37.13], [0.15, 2.49, 34.58], [0.15, 5.15, 34.47], [0.1, 5.13, 31.99], [0.18, 2.54, 32.17], [2.76, 7.74, 52.66], [2.76, 5.11, 52.56], [2.76, 5.11, 50.11], [2.76, 7.74, 50.2], [2.76, 2.49, 47.5], [2.76, 5.11, 47.5], [2.76, 5.11, 44.91], [5.38, 5.11, 44.91], [2.76, 7.74, 42.31], [2.76, 5.11, 42.31], [2.76, 5.11, 39.72], [0.13, 5.11, 39.72], [2.76, 7.74, 37.13], [2.76, 5.11, 37.13], [2.76, 5.06, 34.48], [2.73, 7.74, 34.5], [2.77, 7.76, 32.05], [2.67, 5.22, 31.84], [5.39, 5.11, 52.66], [5.39, 2.48, 52.56], [5.39, 2.49, 50.11], [5.38, 5.11, 50.2], [5.38, 10.36, 47.5], [5.38, 2.49, 47.5], [5.38, 2.49, 44.91], [8.01, 2.49, 44.91], [5.38, 5.11, 42.31], [5.38, 2.49, 42.31], [5.38, 2.49, 39.72], [2.76, 2.49, 39.72], [5.38, 5.11, 37.13], [5.38, 2.49, 37.13], [5.36, 2.49, 34.42], [5.37, 5.14, 34.49], [5.41, 5.17, 31.95], [4.94, 2.87, 32.05], [8.01, 2.49, 52.66], [8.01, 10.36, 52.56], [8.01, 10.36, 50.11], [8.01, 2.49, 50.2], [8.01, 7.74, 47.5], [8.01, 10.36, 47.5], [8.01, 10.36, 44.91], [0.13, 10.36, 44.91], [8.01, 2.49, 42.31], [8.01, 10.36, 42.31], [8.01, 10.36, 39.72], [5.38, 10.36, 39.72], [8.01, 2.49, 37.13], [8.01, 10.36, 37.13], [8.05, 10.35, 34.39], [8.01, 2.44, 34.39], [8.26, 2.67, 31.83], [8.54, 9.84, 31.81], [2.76, 2.49, 52.66], [2.76, 10.36, 52.56], [2.76, 10.36, 50.11], [2.76, 2.49, 50.2], [2.76, 7.74, 47.5], [2.76, 10.36, 47.5], [2.76, 10.36, 44.91], [5.38, 10.36, 44.91], [2.76, 2.49, 42.31], [2.76, 10.36, 42.31], [2.76, 10.36, 39.72], [0.13, 10.36, 39.72], [2.76, 2.49, 37.13], [2.76, 10.36, 37.13], [2.74, 10.41, 34.57], [2.73, 2.5, 34.54], [2.65, 2.43, 31.73], [2.81, 10.36, 32.14]], "relaxed_positions_A": [[3.68, 9.16, 7.82], [4.65, 7.75, 9.01], [0.56, 2.86, 9.05], [2.78, 10.31, 9.34], [7.86, 5.27, 9.56], [1.29, 8.96, 10.23], [9.24, 3.52, 9.8], [6.53, 6.98, 9.85], [3.99, 1.46, 10.16], [1.56, 4.1, 10.24], [3.67, 6.38, 10.26], [7.64, 0.22, 10.87], [6.63, 4.07, 10.72], [1.08, 1.26, 10.23], [9.12, 6.42, 10.75], [4.17, 9.14, 10.61], [7.7, 8.0, 11.56], [7.99, 2.4, 11.51], [2.75, 2.59, 11.56], [2.56, 7.81, 11.59], [5.39, 0.32, 11.51], [0.01, 4.96, 11.67], [0.02, 10.15, 11.55], [5.2, 5.53, 11.62], [9.55, 1.26, 12.72], [4.12, 3.95, 12.65], [6.27, 9.22, 12.78], [1.1, 6.51, 12.71], [3.7, 1.12, 12.98], [1.53, 9.4, 12.99], [6.83, 6.46, 12.92], [8.92, 4.05, 12.94], [3.95, 6.79, 13.12], [6.56, 1.65, 13.06], [9.21, 8.88, 12.92], [1.3, 3.64, 13.07], [2.62, 5.22, 13.94], [7.87, 0.0, 13.85], [10.2, 2.64, 14.26], [0.3, 7.9, 14.25], [5.54, 7.85, 14.28], [4.94, 2.59, 14.24], [7.87, 5.25, 14.62], [2.62, 0.0, 14.62], [6.51, 3.66, 15.42], [3.98, 8.91, 15.42], [1.26, 1.59, 15.42], [9.23, 6.84, 15.42], [6.84, 9.36, 15.54], [8.91, 1.14, 15.54], [3.66, 4.11, 15.54], [1.59, 6.39, 15.54], [1.14, 9.23, 15.87], [6.39, 6.51, 15.87], [4.11, 1.26, 15.87], [9.36, 3.98, 15.87], [2.62, 2.62, 16.9], [2.62, 7.87, 16.9], [7.87, 7.87, 16.9], [7.87, 2.62, 16.9], [0.0, 5.59, 16.9], [5.25, 10.16, 16.9], [5.25, 4.91, 16.9], [0.0, 0.34, 16.9], [4.11, 6.51, 17.93], [9.36, 9.23, 17.93], [1.14, 3.98, 17.93], [6.39, 1.26, 17.93], [8.91, 6.39, 18.26], [6.84, 4.11, 18.26], [1.59, 1.14, 18.26], [3.66, 9.36, 18.26], [9.23, 1.59, 18.38], [1.26, 6.84, 18.38], [3.98, 3.66, 18.38], [6.51, 8.91, 18.38], [7.87, 0.0, 19.18], [2.62, 5.25, 19.18], [4.91, 7.87, 19.53], [5.59, 2.62, 19.53], [0.34, 2.62, 19.53], [10.16, 7.87, 19.53], [2.62, 0.0, 19.87], [7.87, 5.25, 19.87], [1.26, 8.91, 20.67], [9.23, 3.66, 20.67], [6.51, 6.84, 20.67], [3.98, 1.59, 20.67], [1.59, 4.11, 20.79], [3.66, 6.39, 20.79], [8.91, 9.36, 20.79], [6.84, 1.14, 20.79], [6.39, 3.98, 21.12], [1.14, 1.26, 21.12], [9.36, 6.51, 21.12], [4.11, 9.23, 21.12], [7.87, 7.87, 22.15], [7.87, 2.62, 22.15], [2.62, 2.62, 22.15], [2.62, 7.87, 22.15], [5.25, 0.34, 22.15], [0.0, 4.91, 22.15], [0.0, 10.16, 22.15], [5.25, 5.59, 22.15], [9.36, 1.26, 23.18], [4.11, 3.98, 23.18], [6.39, 9.23, 23.18], [1.14, 6.51, 23.18], [3.66, 1.14, 23.51], [1.59, 9.36, 23.51], [6.84, 6.39, 23.51], [8.91, 4.11, 23.51], [3.98, 6.84, 23.63], [6.51, 1.59, 23.63], [9.23, 8.91, 23.63], [1.26, 3.66, 23.63], [2.63, 5.21, 24.43], [7.9, 0.03, 24.45], [10.15, 2.62, 24.77], [0.3, 7.89, 24.77], [5.61, 7.85, 24.74], [4.91, 2.62, 24.81], [7.88, 5.25, 25.11], [2.61, 0.02, 25.14], [6.55, 3.67, 25.93], [4.01, 8.92, 25.96], [1.25, 1.6, 25.9], [9.2, 6.85, 25.96], [6.89, 9.31, 26.01], [8.92, 1.19, 26.04], [3.67, 4.1, 26.05], [1.57, 6.37, 26.03], [1.14, 9.21, 26.36], [6.38, 6.49, 26.36], [4.11, 1.25, 26.37], [9.4, 4.04, 26.34], [2.52, 2.54, 27.49], [2.64, 7.75, 27.22], [7.8, 7.8, 27.49], [8.01, 2.69, 27.47], [10.46, 5.58, 27.42], [5.39, 10.12, 27.27], [5.27, 4.9, 27.39], [0.07, 0.41, 27.5], [4.02, 6.44, 28.3], [9.33, 9.28, 28.37], [1.22, 4.14, 28.4], [6.47, 1.24, 28.15], [9.06, 6.53, 28.93], [6.72, 4.0, 28.87], [1.84, 0.85, 28.66], [9.21, 1.59, 28.94], [1.41, 7.02, 28.87], [3.87, 3.57, 28.93], [6.44, 8.96, 28.83], [7.86, 10.51, 29.53], [2.66, 5.27, 29.47], [5.53, 2.5, 29.66], [10.31, 7.96, 29.74], [6.67, 1.16, 30.87], [0.13, 10.37, 52.59], [0.13, 7.74, 52.49], [0.13, 7.75, 50.04], [0.13, 10.37, 50.13], [0.13, 5.12, 47.43], [0.13, 7.75, 47.43], [0.13, 7.75, 44.84], [2.76, 7.75, 44.84], [0.13, 10.37, 42.24], [0.13, 7.75, 42.24], [0.13, 7.75, 39.65], [8.01, 7.75, 39.65], [0.13, 10.37, 37.06], [0.13, 7.75, 37.06], [0.1, 7.78, 34.42], [0.17, 10.41, 34.41], [0.26, 0.09, 31.87], [0.26, 7.59, 31.94], [5.38, 10.37, 52.59], [5.38, 7.74, 52.49], [5.38, 7.75, 50.04], [5.38, 10.37, 50.13], [5.38, 5.12, 47.43], [5.38, 7.75, 47.43], [5.38, 7.75, 44.84], [8.01, 7.75, 44.84], [5.38, 10.37, 42.24], [5.38, 7.75, 42.24], [5.38, 7.75, 39.65], [2.76, 7.75, 39.65], [5.38, 10.37, 37.06], [5.38, 7.75, 37.06], [5.37, 7.73, 34.53], [5.43, 10.38, 34.4], [5.25, 10.2, 31.95], [5.37, 7.74, 32.15], [8.01, 7.75, 52.59], [8.01, 5.12, 52.49], [8.01, 5.12, 50.04], [8.0, 7.75, 50.13], [8.01, 2.5, 47.43], [8.01, 5.12, 47.43], [8.01, 5.12, 44.84], [0.13, 5.12, 44.84], [8.01, 7.75, 42.24], [8.01, 5.12, 42.24], [8.01, 5.12, 39.65], [5.38, 5.12, 39.65], [8.01, 7.75, 37.06], [8.01, 5.12, 37.06], [7.99, 5.11, 34.51], [7.98, 7.72, 34.42], [7.84, 7.61, 31.93], [8.02, 5.06, 32.14], [0.13, 5.12, 52.59], [0.13, 2.49, 52.49], [0.13, 2.5, 50.04], [0.13, 5.12, 50.13], [0.13, 10.37, 47.43], [0.13, 2.5, 47.43], [0.13, 2.5, 44.84], [2.76, 2.5, 44.84], [0.13, 5.12, 42.24], [0.13, 2.5, 42.24], [0.13, 2.5, 39.65], [8.01, 2.5, 39.65], [0.13, 5.12, 37.06], [0.13, 2.5, 37.06], [0.14, 2.5, 34.51], [0.15, 5.15, 34.43], [0.08, 5.13, 31.98], [0.13, 2.52, 32.13], [2.76, 7.75, 52.59], [2.76, 5.12, 52.49], [2.76, 5.12, 50.04], [2.75, 7.75, 50.13], [2.76, 2.5, 47.43], [2.76, 5.12, 47.43], [2.76, 5.12, 44.84], [5.38, 5.12, 44.84], [2.76, 7.75, 42.24], [2.76, 5.12, 42.24], [2.76, 5.12, 39.65], [0.13, 5.12, 39.65], [2.76, 7.75, 37.06], [2.76, 5.12, 37.06], [2.75, 5.11, 34.46], [2.72, 7.73, 34.43], [2.74, 7.77, 32.0], [2.69, 5.19, 31.81], [5.38, 5.12, 52.59], [5.38, 2.49, 52.49], [5.38, 2.5, 50.04], [5.38, 5.12, 50.13], [5.38, 10.37, 47.43], [5.38, 2.5, 47.43], [5.38, 2.5, 44.84], [8.01, 2.5, 44.84], [5.38, 5.12, 42.24], [5.38, 2.5, 42.24], [5.38, 2.5, 39.65], [2.76, 2.5, 39.65], [5.38, 5.12, 37.06], [5.38, 2.5, 37.06], [5.38, 2.5, 34.39], [5.37, 5.14, 34.44], [5.41, 5.17, 31.95], [5.04, 2.85, 32.0], [8.01, 2.5, 52.59], [8.01, 10.37, 52.49], [8.01, 10.37, 50.04], [8.0, 2.5, 50.13], [8.01, 7.75, 47.43], [8.01, 10.37, 47.43], [8.01, 10.37, 44.84], [0.13, 10.37, 44.84], [8.01, 2.5, 42.24], [8.01, 10.37, 42.24], [8.01, 10.37, 39.65], [5.38, 10.37, 39.65], [8.01, 2.5, 37.06], [8.01, 10.37, 37.06], [8.04, 10.37, 34.34], [7.99, 2.44, 34.38], [8.19, 2.66, 31.83], [8.49, 9.91, 31.81], [2.76, 2.5, 52.59], [2.76, 10.37, 52.49], [2.76, 10.37, 50.04], [2.75, 2.5, 50.13], [2.76, 7.75, 47.43], [2.76, 10.37, 47.43], [2.76, 10.37, 44.84], [5.38, 10.37, 44.84], [2.76, 2.5, 42.24], [2.76, 10.37, 42.24], [2.76, 10.37, 39.65], [0.13, 10.37, 39.65], [2.76, 2.5, 37.06], [2.76, 10.37, 37.06], [2.74, 10.41, 34.5], [2.73, 2.51, 34.43], [2.71, 2.5, 31.86], [2.83, 10.34, 32.1]], "largest_force_eV_per_A": 0.046}, "notes_on_the_results": {"warnings": ["Alone, the slab of Ho₂O₃ has states deep in its gap, as a face that isn't fully reconstructed does. Its bare levels, the dipole and the work may therefore be far from a real surface's, and so may the line-up where the crystals hardly bond.", "r²SCAN all but closes PrN's gap, so its edges are less sure.", "Alone, the slab of Ho₂O₃ has rearranged, moving an atom of O by 2.1 Å. Its bare levels are that slab's, and the work is measured against it."]}, "run_times": ["structure search with the learned potential PET-MAD and D3 (304 atoms): 587 s on 16 vCPUs (AMD EPYC).", "r²SCAN+rVV10 potentials and edges of a bulk crystal in our DFT code, 2 runs (2 to 40 atoms): 4 to 13 s each on 16 vCPUs (AMD EPYC, Intel Xeon).", "HSE06 band edges of a bulk crystal in our DFT code (40 atoms): 229 s on 60 vCPUs (Intel Xeon).", "HSE06 band edges of a bulk crystal in our DFT code (2 atoms): 28 s on 16 vCPUs (AMD EPYC).", "r²SCAN+rVV10 relaxation of a slab in our DFT code, 5 runs (144 to 304 atoms): 333 to 3,258 s each on 16 vCPUs (Intel Xeon).", "r²SCAN+rVV10 single point of a slab in our DFT code, 5 runs (144 to 304 atoms): 112 to 619 s each on 16 vCPUs (Intel Xeon)."]}